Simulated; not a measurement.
{"formula": "Nb3Mn4B7", "space_group": "Cmcm", "property": "Bader charges", "method": {"name": "r²SCAN, with Bader's analysis of the density", "program": "our DFT code", "known_error": "In our tests on over 100 crystals, our DFT code's and VASP's mean charges of an element differed by 0.01 e in the median, and by about 0.3 e at most, in perchlorates, where our DFT code's match a calculation with all the electrons."}, "notes": ["Sites are numbered by element in the order of the structure's list, and are given only where an element's atoms differ by 0.05 e or more.", "A Bader charge is not an oxidation state: in a salt it's usually smaller, and in an alloy it also counts how the atoms share the space.", "Our own script averages the atoms' charges, and gives any maximum of the density on a bond between two like atoms of a non-metal or metalloid to those atoms.", "Electrons between the atoms, as in an electride, count as an atom's unless the density has a maximum there.", "The remaining notes are on the crystal's structure and ground state.", "r²SCAN can give a metal moments that are too large, or that the real one lacks, and can choose the wrong order."], "caution": "The crystal's structure or ground state is in some doubt; see the notes after the results.", "values": {"mean_charges_e": {"Nb": 1.42, "Mn": 0.38, "B": -0.83}, "charges_of_unlike_sites_e": {"Mn1": 0.67, "Mn2": 0.26, "Mn3": 0.3, "B1": -0.82, "B2": -0.92, "B3": -0.86, "B4": -0.7}, "mean_basin_volumes_Å3": {"Nb": 11.9, "Mn": 9.7, "B": 8.6}}, "structure": {"cell": {"a": 3.178, "b": 18.774, "c": 9.022}, "sites": [["Nb", "4c", 0, 0.1943, 0.25], ["Nb", "8f", 0, 0.0807, 0.5551], ["Mn", "4c", 0, 0.0405, 0.25], ["Mn", "4c", 0, 0.3442, 0.25], ["Mn", "8f", 0, 0.3006, 0.5024], ["B", "4c", 0, 0.4565, 0.25], ["B", "8f", 0, 0.2119, 0.651], ["B", "8f", 0, 0.3925, 0.6486], ["B", "8f", 0, 0.4851, 0.5914]], "relaxed_in": "r²SCAN", "starting_structure": "a guess, made by putting other elements into another crystal's structure, and relaxing or resizing it with learned potentials"}, "ground_state": {"method": "r²SCAN", "program": "our DFT code", "energy_above_hull_meV_per_atom": 72, "magnetic_order": "ferromagnetic", "kind_of_order_is_decided_in_this_method": false}, "notes_on_the_results": {"notes": ["The remaining notes are on the crystal's structure and ground state.", "The magnetic order is undecided, since the lowest states are too close to rank with confidence."]}, "run_times": {"this_property": ["Our DFT code, r²SCAN single point with Bader charges (28 atoms, 320 k-points, spin-polarised): 1.9 min on 16 vCPUs (Intel Xeon)."]}}